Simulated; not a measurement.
{"material": "Fm-3m Fe₃Si(110) on Fd-3m La₂Zr₂O₇(110)", "family": "metals on semiconductors and insulators", "design": {"substrate": "La2Zr2O7", "film": "Fe3Si", "fit": 1}, "method": "One abrupt interface between two stoichiometric slabs in vacuum, at 0 K, with the film strained to the substrate. Indices are on the axes of each space group's standard setting. Each crystal was relaxed beforehand in r²SCAN+rVV10 in VASP. The learned potential PET-MAD ranked its faces and endings, and with D3 chose the arrangement, and but for magnetic metals and some other magnets set the film's thinning and inner displacements and each slab's far face, which DFT holds as they are. r²SCAN+rVV10 in our DFT code (PAW, 480 eV, dipole correction) relaxed up to 6 Å on each side of the interface, and the same atoms of each slab alone, for up to three pairs of endings. The values are those of the pair with the highest work of separation less the cost of its two cuts, which is the potential's less what the bare slabs gain in DFT. Band edges are those of the unstrained bulk crystals in HSE06, plus any spin–orbit shift from r²SCAN in VASP, lined up by the atoms' potentials in each slab's middle, and followed to the interface along any field there.", "check_against_measurements": {"summary": "The barriers were compared with published measurements on 249 pairs, whatever face was measured and with a pair's two barriers related by its measured gap, and were 0.45 eV off for electrons and 0.53 for holes (root mean square), with the largest misses on wide gaps. Their differences between two substrates under one metal beat predicting none, though for electrons only narrowly without the gaps of over 5 eV, but those between two metals on one substrate didn't: they were 0.44 eV off against 0.38, though 70% of those measured at 0.2 eV or more had the right sign. The works were compared with those of 62 pairs, mostly from liquid drops on ceramics or glass and then raised by 28% (the median by which the solid metals' calculated surface energies exceed their liquids' measured surface tensions), and were 0.76 J/m² too high on average, most of all on nitrides, SiC and diamond, and their differences were worse than predicting none (1.04 against 0.54 J/m²). The dipole is unchecked. Where two metals' barriers were calculated to differ by 0.65 eV or more, the measured difference was typically a third of that, so a ranking of metals is the calculation's, and may not hold in real contacts. The 25 electron barriers that were calculated at 0.6 eV or less, with 1.5 eV or more for holes, were 0.5 eV too low on average. About a fifth of the library was added after this comparison: most of its magnets, ordered alloys and semimetals, every crystal of over 24 atoms, and those with Pr, Nd or a noble gas. Eleven electron barriers with those metals, seven of them Cr's, were then 0.77 eV off, or 0.43 without Cr on BN, which was 2.2 eV too low. Three more were stopped unfinished.", "properties": {"electron barrier": {"bar": "missed, with an error in a change of substrate of 0.63 eV, against a bar of 0.40 and 1.31 for predicting no change", "least_change_taken_as_resolved": "0.65 eV"}, "hole barrier": {"bar": "missed, with an error in a change of substrate of 0.80 eV, against a bar of 0.40 and 1.71 for predicting no change", "least_change_taken_as_resolved": "0.8 eV"}}, "failed": {"a barrier's change between two metals on one substrate": "an error of 0.44 eV, against a bar of 0.40 and 0.38 for predicting no change", "work of separation": "an error in a change of 1.04 J/m², against a bar of 0.45 and 0.54 for predicting no change"}}, "known_limit": "Against measurements of liquid metals on crystals with a gap, this method's works of separation did worse than predicting no change. They are those of ideal, clean faces, and can be many times the measured ones, above all on diamond, SiC and nitrides. Our DFT code often warns that a k-mesh, which is shifted off Γ, lacks the crystal's symmetry. For 107 bulk crystals with that warning, the HSE06 gaps were within 0.1 eV of VASP's. Its effect on the slabs is untested.", "warnings": ["r²SCAN often makes a magnetic metal's moments too large, as it may Fe₃Si's.", "Nothing tests how far the two crystals would react in time, or whether this interface could be grown. Other faces, endings or oxygen contents can give very different values."], "caution": "Some of these results are doubtful; see the notes after them.", "substrate": {"formula": "La2Zr2O7", "space_group": "Fd-3m", "lattice_lengths_A": [10.784, 10.784, 10.784], "face": "(110)", "cells_in_the_ending": 1, "outer_planes_before_relaxing": "O₂, LaZr at 0.3 Å, O₂ at 0.7 Å, La₂Zr₂O₆ at 2.2 Å (the cut goes through a plane of O₄, and leaves it partly filled, with O₂)", "on_the_relaxed_bare_face": "each element's outermost atom lies at a depth of 0.0 Å for O, 0.2 Å for La and 0.3 Å for Zr", "hse06_gap_eV": 5.55, "r2scan_rvv10_gap_without_spin_orbit_coupling_eV": 4.49, "spin_orbit_coupling_included": true, "bare_ionisation_energy_eV": 6.65, "bare_electron_affinity_eV": 1.1}, "film": {"formula": "Fe3Si", "space_group": "Fm-3m", "lattice_lengths_A": [5.609, 5.609, 5.609], "face": "(110)", "cells_in_the_ending": 1, "outer_planes_before_relaxing": "Fe₃Si, Fe₃Si at 2.0 Å", "on_the_relaxed_bare_face": "each element's outermost atom lies at a depth of 0.0 Å for Fe and 0.0 Å for Si", "note": "The lattice lengths are the unstrained crystal's, and the bare levels the strained film's.", "bare_work_function_eV": 4.88}, "fit": "4 cells of Fe₃Si(110) on 1 of La₂Zr₂O₇(110), with [1-10] along [1-10], in 82.2 Å² and 206 atoms; the film is strained by −3.9% and −3.9% in the plane and +4.2% along its normal", "values": {"electron_barrier_eV": 1.75, "hole_barrier_eV": 3.8, "work_of_separation_J_per_m2": 0.89, "shortest_distance_across_A": 2.07, "interface_dipole_eV": 2.03}, "standard_errors": {}, "definitions": {"electron_barrier_eV": "The substrate's conduction edge less the Fermi level.", "hole_barrier_eV": "The Fermi level less the substrate's valence edge.", "work_of_separation_J_per_m2": "The energy to part the interface into two relaxed slabs, with the film still strained.", "shortest_distance_across_A": "The shortest distance between an atom of the substrate and one of the film.", "interface_dipole_eV": "How far joining raises the film's levels against the substrate's, from where a common vacuum level puts them."}, "search": ["the learned potential PET-MAD, with D3's dispersion, relaxed 32 placings, and has a work of separation of 0.94 J/m² for this one", "La₂Zr₂O₇ ends, before relaxing and in one cell of its face, in O₂, LaZr at 0.3 Å, O₂ at 0.7 Å, La₂Zr₂O₆ at 2.2 Å (the cut goes through a plane of O₄, and leaves it partly filled, with O₂)", "Fe₃Si ends, before relaxing and in one cell of its face, in Fe₃Si, Fe₃Si at 2.0 Å", "the potential has no spin, and was given Cr in place of Fe", "in the search, magnetic Fe₃Si kept its bulk's structure throughout"], "other_endings": [], "bonding": "shortest distance across 2.07 Å (Fe–O, the film's atom first); contacts within 1.17 times their covalent radii and 0.7 Å of both atoms' shortest: Fe–O 7.3 per nm² at 2.07–2.26 Å, Si–Zr 1.2 per nm² at 2.79 Å, Si–La 1.2 per nm² at 2.88 Å, Fe–Zr 1.2 per nm² at 2.91 Å, Fe–La 3.6 per nm² at 3.44–3.51 Å", "magnetism": ["bulk Fe₃Si is ferromagnetic, with 2.1 to 2.6 µB on Fe and 6.5 µB for each formula unit, which came lowest from 10 collinear starts in VASP's r²SCAN before it was relaxed, by 89 meV for each magnetic atom; longer and non-collinear orders weren't tried, and the real crystal's may differ", "in our DFT code's spheres, which differ from VASP's, its magnetic atoms nearest the interface have 2.1 to 2.8 µB on Fe, against 2.5 to 2.7 µB on Fe at the bare face; inside the slab they have 1.8 to 2.6 µB on Fe", "with spins started as in the bulk, the joined cell has 156.6 µB, and its parts 156.3"], "moments_of_the_structures_atoms_bohr_magnetons": [0.0, 0.0, -0.0, 0.0, 0.0, 0.0, 0.0, -0.0, 0.0, 0.0, 0.0, 0.0, 0.0, 0.0, 0.0, 0.0, 0.0, -0.0, 0.0, 0.0, 0.0, -0.0, 0.0, 0.0, 0.0, 0.0, 0.0, 0.0, -0.0, -0.0, -0.0, 0.0, -0.0, -0.0, 0.0, -0.0, 0.0, 0.0, -0.0, 0.0, 0.0, 0.0, 0.0, 0.0, -0.0, 0.0, 0.0, -0.0, -0.0, 0.0, -0.0, -0.0, 0.0, 0.0, -0.0, -0.0, -0.0, 0.0, 0.0, 0.0, 0.0, 0.0, 0.0, 0.0, -0.0, -0.0, 0.0, -0.0, -0.0, -0.0, 0.0, -0.0, 0.0, -0.0, -0.0, -0.0, -0.0, -0.0, -0.0, -0.0, 0.0, 0.0, 0.0, -0.0, 0.0, 0.0, -0.0, -0.0, 0.0, -0.0, -0.0, -0.0, 0.0, 0.0, 0.0, 0.0, -0.0, -0.0, -0.0, -0.0, -0.0, -0.0, -0.0, 0.0, 0.01, 0.02, -0.02, -0.04, 0.1, 0.1, 2.73, 2.45, 2.45, -0.11, 2.61, 1.87, 1.87, -0.08, 2.61, 1.85, 1.8, -0.08, 2.6, 1.92, 1.85, -0.08, 2.63, 1.72, 1.83, -0.07, 2.72, 2.81, 2.07, -0.07, 2.73, 2.44, 2.45, -0.11, 2.61, 1.88, 1.87, -0.08, 2.61, 1.81, 1.81, -0.08, 2.61, 1.85, 1.97, -0.08, 2.65, 1.92, 1.83, -0.07, 2.63, 2.53, 2.58, -0.09, 2.73, 2.45, 2.45, -0.11, 2.61, 1.87, 1.87, -0.08, 2.61, 1.89, 1.83, -0.08, 2.6, 1.89, 1.84, -0.08, 2.64, 1.76, 1.79, -0.07, 2.74, 2.71, 2.14, -0.06, 2.73, 2.44, 2.45, -0.11, 2.62, 1.87, 1.87, -0.08, 2.61, 1.81, 1.85, -0.08, 2.62, 1.87, 1.95, -0.08, 2.66, 1.96, 1.88, -0.07, 2.72, 2.58, 2.61, -0.09], "structure": {"cell_A": [[7.625, 0.0, 0.0], [0.0, 10.784, 0.0], [0.0, 0.0, 46.08]], "symbols": "O O La Zr O O La La Zr Zr O O O O O O O O O O La La Zr Zr O O O O La La Zr Zr O O O O O O O O O O La La Zr Zr O O O O La La Zr Zr O O O O O O O O O O La La Zr Zr O O O O La La Zr Zr O O O O O O O O O O La La Zr Zr O O O O La La Zr Zr O O O O O O O O La Zr O O Fe Fe Fe Si Fe Fe Fe Si Fe Fe Fe Si Fe Fe Fe Si Fe Fe Fe Si Fe Fe Fe Si Fe Fe Fe Si Fe Fe Fe Si Fe Fe Fe Si Fe Fe Fe Si Fe Fe Fe Si Fe Fe Fe Si Fe Fe Fe Si Fe Fe Fe Si Fe Fe Fe Si Fe Fe Fe Si Fe Fe Fe Si Fe Fe Fe Si Fe Fe Fe Si Fe Fe Fe Si Fe Fe Fe Si Fe Fe Fe Si Fe Fe Fe Si Fe Fe Fe Si", "substrate_atoms": 110, "positions_from_the_learned_potential_A": [[5.93, 8.13, 7.1], [1.7, 8.14, 7.09], [3.81, 9.62, 7.32], [7.62, 9.26, 7.42], [1.49, 0.01, 7.64], [6.13, 0.01, 7.64], [1.93, 6.74, 9.1], [5.7, 6.74, 9.09], [1.81, 1.2, 9.26], [5.82, 1.2, 9.26], [3.81, 8.34, 9.13], [0.0, 5.55, 9.24], [0.0, 2.13, 9.19], [3.81, 0.68, 8.96], [0.0, 8.57, 9.25], [3.81, 5.23, 9.17], [1.6, 10.75, 10.78], [2.25, 2.71, 10.64], [5.37, 2.71, 10.63], [6.03, 10.75, 10.78], [7.62, 4.05, 10.94], [3.81, 9.31, 11.17], [7.62, 9.36, 11.16], [3.81, 4.12, 10.94], [6.03, 8.11, 11.42], [5.38, 5.39, 11.45], [2.24, 5.39, 11.45], [1.6, 8.11, 11.42], [5.72, 1.35, 12.98], [1.91, 1.35, 12.98], [5.72, 6.74, 12.98], [1.91, 6.74, 12.98], [0.0, 2.7, 12.98], [3.81, 0.0, 12.98], [3.81, 7.63, 12.98], [0.0, 5.85, 12.98], [3.81, 3.16, 12.98], [0.0, 10.32, 12.98], [5.39, 5.39, 14.56], [6.05, 8.09, 14.56], [1.58, 8.09, 14.56], [2.23, 5.39, 14.56], [3.81, 9.44, 14.89], [0.0, 4.04, 14.89], [3.81, 4.04, 14.89], [0.0, 9.44, 14.89], [2.23, 2.7, 15.22], [1.58, 0.0, 15.22], [6.05, 0.0, 15.22], [5.39, 2.7, 15.22], [1.91, 6.74, 16.79], [5.72, 6.74, 16.79], [1.91, 1.35, 16.79], [5.72, 1.35, 16.79], [3.81, 8.09, 16.79], [0.0, 5.39, 16.79], [0.0, 2.23, 16.79], [3.81, 0.46, 16.79], [0.0, 8.55, 16.79], [3.81, 4.93, 16.79], [1.58, 0.0, 18.37], [2.23, 2.7, 18.37], [5.39, 2.7, 18.37], [6.05, 0.0, 18.37], [0.0, 4.04, 18.7], [3.81, 9.44, 18.7], [0.0, 9.44, 18.7], [3.81, 4.04, 18.7], [6.05, 8.09, 19.03], [5.39, 5.39, 19.03], [2.23, 5.39, 19.03], [1.58, 8.09, 19.03], [5.72, 1.35, 20.61], [1.91, 1.35, 20.61], [5.72, 6.74, 20.61], [1.91, 6.74, 20.61], [0.0, 2.7, 20.61], [3.81, 0.0, 20.61], [3.81, 7.63, 20.61], [0.0, 5.85, 20.61], [3.81, 3.16, 20.61], [0.0, 10.32, 20.61], [5.33, 5.41, 22.11], [6.09, 8.21, 22.03], [1.59, 8.12, 22.21], [2.22, 5.47, 22.23], [3.91, 9.21, 22.4], [7.54, 4.16, 22.56], [3.82, 4.13, 22.59], [0.01, 9.4, 22.51], [2.17, 2.79, 22.8], [1.65, 0.04, 22.78], [5.99, 0.04, 22.79], [5.43, 2.78, 22.83], [1.89, 6.64, 24.38], [5.57, 6.43, 25.17], [1.83, 1.39, 24.23], [5.82, 1.37, 24.26], [3.87, 8.07, 24.48], [7.5, 5.51, 24.42], [0.01, 2.23, 24.47], [3.82, 1.21, 24.75], [7.59, 8.39, 24.51], [3.8, 5.07, 24.45], [1.56, 10.6, 25.53], [6.09, 10.59, 25.54], [3.83, 9.86, 26.01], [0.04, 9.52, 26.18], [5.52, 8.2, 27.21], [1.69, 8.23, 27.21], [6.11, 0.09, 38.99], [4.21, 9.53, 38.99], [4.21, 1.44, 38.99], [6.11, 2.79, 38.99], [4.21, 2.79, 36.92], [6.11, 1.44, 36.92], [6.11, 9.53, 36.92], [4.21, 0.09, 36.92], [6.11, 0.09, 34.85], [4.21, 9.53, 34.85], [4.21, 1.44, 34.85], [6.11, 8.18, 34.85], [4.21, 2.79, 32.79], [6.11, 1.44, 32.79], [6.11, 9.53, 32.79], [4.21, 0.09, 32.79], [6.11, 0.09, 30.72], [4.21, 9.53, 30.72], [4.21, 1.44, 30.72], [6.11, 2.79, 30.72], [4.21, 2.79, 28.65], [6.11, 1.44, 28.65], [6.11, 9.53, 28.65], [4.21, 0.09, 28.65], [6.11, 5.49, 38.99], [4.21, 4.14, 38.99], [4.21, 6.83, 38.99], [6.11, 8.18, 38.99], [4.21, 8.18, 36.92], [6.11, 6.83, 36.92], [6.11, 4.14, 36.92], [4.21, 5.49, 36.92], [6.11, 5.49, 34.85], [4.21, 4.14, 34.85], [4.21, 6.83, 34.85], [6.11, 2.79, 34.85], [4.21, 8.18, 32.79], [6.11, 6.83, 32.79], [6.11, 4.14, 32.79], [4.21, 5.49, 32.79], [6.11, 5.49, 30.72], [4.21, 4.14, 30.72], [4.21, 6.83, 30.72], [6.11, 8.18, 30.72], [4.21, 8.18, 28.65], [6.11, 6.83, 28.65], [6.11, 4.14, 28.65], [4.21, 5.49, 28.65], [2.3, 0.09, 38.99], [0.39, 9.53, 38.99], [0.39, 1.44, 38.99], [2.3, 2.79, 38.99], [0.39, 2.79, 36.92], [2.3, 1.44, 36.92], [2.3, 9.53, 36.92], [0.39, 0.09, 36.92], [2.3, 0.09, 34.85], [0.39, 9.53, 34.85], [0.39, 1.44, 34.85], [2.3, 8.18, 34.85], [0.39, 2.79, 32.79], [2.3, 1.44, 32.79], [2.3, 9.53, 32.79], [0.39, 0.09, 32.79], [2.3, 0.09, 30.72], [0.39, 9.53, 30.72], [0.39, 1.44, 30.72], [2.3, 2.79, 30.72], [0.39, 2.79, 28.65], [2.3, 1.44, 28.65], [2.3, 9.53, 28.65], [0.39, 0.09, 28.65], [2.3, 5.49, 38.99], [0.39, 4.14, 38.99], [0.39, 6.83, 38.99], [2.3, 8.18, 38.99], [0.39, 8.18, 36.92], [2.3, 6.83, 36.92], [2.3, 4.14, 36.92], [0.39, 5.49, 36.92], [2.3, 5.49, 34.85], [0.39, 4.14, 34.85], [0.39, 6.83, 34.85], [2.3, 2.79, 34.85], [0.39, 8.18, 32.79], [2.3, 6.83, 32.79], [2.3, 4.14, 32.79], [0.39, 5.49, 32.79], [2.3, 5.49, 30.72], [0.39, 4.14, 30.72], [0.39, 6.83, 30.72], [2.3, 8.18, 30.72], [0.39, 8.18, 28.65], [2.3, 6.83, 28.65], [2.3, 4.14, 28.65], [0.39, 5.49, 28.65]], "relaxed_positions_A": [[5.93, 8.13, 7.1], [1.7, 8.14, 7.09], [3.81, 9.62, 7.32], [7.62, 9.26, 7.42], [1.49, 0.01, 7.64], [6.13, 0.01, 7.64], [1.93, 6.74, 9.1], [5.7, 6.74, 9.09], [1.81, 1.2, 9.26], [5.82, 1.2, 9.26], [3.81, 8.34, 9.13], [0.0, 5.55, 9.24], [0.0, 2.13, 9.19], [3.81, 0.68, 8.96], [0.0, 8.57, 9.25], [3.81, 5.23, 9.17], [1.6, 10.75, 10.78], [2.25, 2.71, 10.64], [5.37, 2.71, 10.63], [6.03, 10.75, 10.78], [7.62, 4.05, 10.94], [3.81, 9.31, 11.17], [7.62, 9.36, 11.16], [3.81, 4.12, 10.94], [6.03, 8.11, 11.42], [5.38, 5.39, 11.45], [2.24, 5.39, 11.45], [1.6, 8.11, 11.42], [5.72, 1.35, 12.98], [1.91, 1.35, 12.98], [5.72, 6.74, 12.98], [1.91, 6.74, 12.98], [0.0, 2.7, 12.98], [3.81, 0.0, 12.98], [3.81, 7.63, 12.98], [0.0, 5.85, 12.98], [3.81, 3.16, 12.98], [0.0, 10.32, 12.98], [5.39, 5.39, 14.56], [6.05, 8.09, 14.56], [1.58, 8.09, 14.56], [2.23, 5.39, 14.56], [3.81, 9.44, 14.89], [0.0, 4.04, 14.89], [3.81, 4.04, 14.89], [0.0, 9.44, 14.89], [2.23, 2.7, 15.22], [1.58, 0.0, 15.22], [6.05, 0.0, 15.22], [5.39, 2.7, 15.22], [1.91, 6.74, 16.79], [5.72, 6.74, 16.79], [1.91, 1.35, 16.79], [5.72, 1.35, 16.79], [3.81, 8.09, 16.79], [0.0, 5.39, 16.79], [0.0, 2.23, 16.79], [3.81, 0.46, 16.79], [0.0, 8.55, 16.79], [3.81, 4.93, 16.79], [1.58, 0.0, 18.37], [2.23, 2.7, 18.37], [5.39, 2.7, 18.37], [6.05, 0.0, 18.37], [0.0, 4.04, 18.7], [3.81, 9.44, 18.7], [0.0, 9.44, 18.7], [3.81, 4.04, 18.7], [6.05, 8.09, 19.03], [5.39, 5.39, 19.03], [2.23, 5.39, 19.03], [1.58, 8.09, 19.03], [5.72, 1.35, 20.61], [1.91, 1.35, 20.61], [5.72, 6.74, 20.61], [1.91, 6.74, 20.61], [0.0, 2.7, 20.61], [3.81, 0.0, 20.61], [3.81, 7.63, 20.61], [0.0, 5.85, 20.61], [3.81, 3.16, 20.61], [0.0, 10.32, 20.61], [5.37, 5.43, 22.18], [6.06, 8.16, 22.1], [1.59, 8.11, 22.19], [2.24, 5.43, 22.18], [3.85, 9.27, 22.4], [7.61, 4.09, 22.57], [3.81, 4.11, 22.6], [0.0, 9.39, 22.51], [2.19, 2.75, 22.83], [1.63, 0.02, 22.79], [6.01, 0.02, 22.84], [5.42, 2.75, 22.85], [1.91, 6.66, 24.45], [5.67, 6.57, 24.65], [1.81, 1.34, 24.28], [5.81, 1.35, 24.32], [3.85, 8.17, 24.45], [7.62, 5.49, 24.36], [0.0, 2.23, 24.44], [3.81, 1.03, 24.67], [7.58, 8.47, 24.41], [3.79, 5.11, 24.41], [1.54, 10.57, 25.6], [6.07, 10.63, 25.72], [3.78, 9.83, 26.08], [-0.0, 9.38, 26.25], [6.16, 7.83, 26.9], [1.5, 7.84, 26.86], [5.75, -0.46, 38.84], [3.85, 8.98, 38.84], [3.85, 0.89, 38.84], [5.75, 2.24, 38.84], [3.85, 2.24, 36.78], [5.75, 0.89, 36.78], [5.75, 8.98, 36.78], [3.85, -0.46, 36.78], [5.75, -0.46, 34.71], [3.85, 8.98, 34.71], [3.85, 0.89, 34.71], [5.75, 7.63, 34.71], [3.84, 2.26, 32.69], [5.75, 0.89, 32.67], [5.75, 8.99, 32.68], [3.84, -0.45, 32.7], [5.76, -0.45, 30.64], [3.84, 8.93, 30.75], [3.84, 0.93, 30.73], [5.74, 2.24, 30.53], [3.85, 2.18, 28.66], [5.77, 0.79, 28.27], [5.75, 8.96, 28.59], [3.85, -0.48, 28.92], [5.75, 4.94, 38.84], [3.85, 3.59, 38.84], [3.85, 6.28, 38.84], [5.75, 7.63, 38.84], [3.85, 7.63, 36.78], [5.75, 6.28, 36.78], [5.75, 3.59, 36.78], [3.85, 4.94, 36.78], [5.75, 4.94, 34.71], [3.85, 3.59, 34.71], [3.85, 6.28, 34.71], [5.75, 2.24, 34.71], [3.84, 7.61, 32.72], [5.75, 6.24, 32.65], [5.75, 3.62, 32.62], [3.85, 4.93, 32.65], [5.75, 4.95, 30.51], [3.84, 3.58, 30.62], [3.84, 6.28, 30.67], [5.75, 7.61, 30.64], [3.83, 7.63, 28.81], [5.74, 6.29, 28.29], [5.72, 3.6, 28.38], [3.84, 4.97, 28.61], [1.94, -0.46, 38.84], [0.04, 8.98, 38.84], [0.04, 0.89, 38.84], [1.94, 2.24, 38.84], [0.04, 2.24, 36.78], [1.94, 0.89, 36.78], [1.94, 8.98, 36.78], [0.04, -0.46, 36.78], [1.94, -0.46, 34.71], [0.04, 8.98, 34.71], [0.04, 0.89, 34.71], [1.94, 7.63, 34.71], [0.03, 2.26, 32.69], [1.93, 0.89, 32.68], [1.93, 8.99, 32.68], [0.03, -0.46, 32.66], [1.92, -0.45, 30.66], [0.03, 8.9, 30.68], [0.03, 0.94, 30.69], [1.94, 2.25, 30.57], [0.02, 2.24, 28.66], [1.93, 0.81, 28.42], [1.92, 8.98, 28.57], [0.03, -0.46, 28.87], [1.94, 4.94, 38.84], [0.04, 3.59, 38.84], [0.04, 6.28, 38.84], [1.94, 7.63, 38.84], [0.04, 7.63, 36.78], [1.94, 6.28, 36.78], [1.94, 3.59, 36.78], [0.04, 4.94, 36.78], [1.94, 4.94, 34.71], [0.04, 3.59, 34.71], [0.04, 6.28, 34.71], [1.94, 2.24, 34.71], [0.03, 7.61, 32.69], [1.94, 6.24, 32.64], [1.93, 3.63, 32.63], [0.03, 4.95, 32.63], [1.93, 4.95, 30.5], [0.03, 3.59, 30.62], [0.03, 6.31, 30.58], [1.93, 7.61, 30.63], [0.03, 7.61, 28.56], [1.94, 6.3, 28.23], [1.96, 3.58, 28.39], [0.03, 4.91, 28.59]], "largest_force_eV_per_A": 0.059}, "notes_on_the_results": {"warnings": ["La₂Zr₂O₇'s bare levels, and so the dipole, are those of its partly filled plane, and may be far from a real surface's. So may the line-up, where the crystals hardly bond."]}, "run_times": ["structure search with the learned potential PET-MAD and D3 (206 atoms): 511 s on 16 vCPUs (AMD EPYC).", "r²SCAN+rVV10 potentials and edges of a bulk crystal in our DFT code (22 atoms): 9 s on 16 vCPUs (AMD EPYC).", "HSE06 band edges of a bulk crystal in our DFT code (22 atoms): 13 s on 60 vCPUs (AMD EPYC).", "r²SCAN+rVV10 relaxation of a slab in our DFT code, 4 runs (96 to 206 atoms): 73 to 3,664 s each on 16 vCPUs (AMD EPYC).", "r²SCAN+rVV10 single point of a slab in our DFT code (206 atoms): 705 s on 60 vCPUs (AMD EPYC).", "r²SCAN+rVV10 single point of a slab in our DFT code, 2 runs (96 to 110 atoms): 75 to 410 s each on 16 vCPUs (AMD EPYC)."]}